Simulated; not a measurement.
{"subject": "a clean grain boundary", "material": "MoP (WC type)", "boundary": "(50-52) twin boundary", "method": "Plane-wave PAW DFT in our DFT code, at 0 K, without vibrations or spin–orbit coupling. The cell is a periodic bicrystal of 100 atoms, with two equivalent boundaries about 13 Å apart. r²SCAN relaxed its atoms (to 0.01 eV/Å, from a shaken start in place of the program's test for saddles) and its third vector, with the other two held at r²SCAN's bulk lattice. The boundary's energy is the bicrystal's excess over the perfect crystal, on the same k-points in the plane. The work of separation is the energy to part one boundary into two faces in the same repeat, so it has no plastic work and no larger reconstruction. The faces are as the cut leaves them, and may keep part of the boundary. r²SCAN relaxed the faces on a coarser mesh, and their energy is on the bicrystal's. The values in PBEsol and RPBE are single points on r²SCAN's structures, scaled evenly to each method's own bulk volume. The bicrystal's mesh has 64 k-points, a Gaussian smearing of 0.15 eV is extrapolated to none, and the smooth cutoff's middle is 450 eV in r²SCAN, 450 eV in PBEsol and 450 eV in RPBE. The search for lower electronic states was on for these energies.", "search": "Potentials only proposed the structures. 3,951 trials, many with annealing, varied the grains' slide and the boundary's number of atoms, in repeats of up to 2 coincidence cells, at the crystal's own composition. Most ran on the learned potential NEP89, and the learned potential PET-MAD ranked the best. The first two searches, which were independent, ended on the same energy. r²SCAN relaxed 4 candidates, and this is the lowest that ended soundly, or the simplest within 0.003 J/m² plus 0.7% of it. The cut is the weakest that the potential found among 81 flat and wavy ones, with the two weakest compared in r²SCAN.", "lab_check": "Our energies of conducting compounds' boundaries have no lab check, as we found no usable measurement.", "our_tests": "These are of samples from all our crystals. Of 62 boundaries searched again, about three times as long and from other seeds, 4 fell by 3 to 5% in energy and no other by over 1%. In 30, grains 1.7 times as thick changed the energy by 1.3% on average (at most 6.5%), and the excess volume by 0.03 Å (10% of its mean). Relaxing 13 again, with no symmetry and the program's own tolerances and test for saddles, left 12 within 0.5%, while one grain of the other transformed. On six, VASP's r²SCAN was within 3% of our DFT code's in the work of separation, and in the energy within 4%, or 0.003 J/m² for a twin of 0.02.", "doubts": ["Its work of separation is an upper bound, as a larger repeat or a further search may find a weaker cut.", "Some of these results are doubtful; see the notes after them."], "geometry": {"relation": "The upper grain is the lower one turned by 180° about the boundary's normal.", "disorientation_deg": 39, "lower_grain's_directions": {"x": "[1-210]", "y": "[10-1-5]"}, "r²SCAN_lattice_constants_A": [3.235, 3.235, 3.181], "in_series": ["twins by 180° on planes through [1-210], at 141° (twice the plane's angle to (0001))"]}, "boundary_energy_J_m2": {"r²SCAN": 1.707, "PBEsol": 1.642, "RPBE": 1.513}, "r²SCAN_plain_faces": {"about": "r²SCAN relaxed the perfect crystal's slab, 14 Å thick or more and in its smallest repeat, at the flat cut on this plane that the potential found weakest. Where the grains' planes differ, it's the mean of their two slabs. The work to those faces is the work of that cleaving less the boundary's energy.", "work_of_cleaving_the_perfect_crystal_J_m2": 4.53, "work_of_separation_to_those_faces_J_m2": 2.82}, "r²SCAN_form": {"about": "A bond joins unlike atoms within 3.07 Å, so any between like atoms go uncounted. An atom is disturbed if its nearest shells, of twelve or more atoms, lie, as a root mean square, over a tenth of the shortest bond from their places in either grain. A hole's radius is the distance from its middle to the nearest nucleus. Counts are for one boundary.", "excess_volume_A3_per_A2": 0.17, "repeat_in_coincidence_cells": 1, "repeat's_area_A2": 54.6, "the_boundary's_plane_is": "no mirror or glide plane", "disturbed_atoms_per_nm2": 47.7, "net_bonds_missing_per_nm2": 3.7, "bonds_cut_in_separation_per_nm2": 18.3, "shortest_distances_A": {"bicrystal": {"Mo–Mo": 3.04, "Mo–P": 2.26, "P–P": 2.13}, "bulk": {"Mo–Mo": 3.18, "Mo–P": 2.45, "P–P": 3.18}}, "roomiest_hole's_radius_A": {"bicrystal": 2.28, "bulk": 2.03}}, "r²SCAN_sites": {"about": "The 12 most disturbed of the boundary's unlike sites, and then the bulk's.", "columns": ["element", "height_over_the_boundary_A", "in_each_repeat", "bonds", "shortest_bond_A", "mean_bond_A", "voronoi_volume_A3", "bader_charge_e"], "rows": [["P", 0.95, 1, 6, 2.26, 2.58, 13.7, -0.5], ["P", 0.29, 1, 6, 2.49, 2.5, 15.6, -0.88], ["P", -0.51, 1, 4, 2.43, 2.46, 15.5, -0.53], ["Mo", -0.93, 1, 6, 2.48, 2.54, 15.2, 0.81], ["Mo", 0.74, 1, 5, 2.49, 2.59, 17.0, 0.74], ["Mo", 0.3, 1, 5, 2.26, 2.39, 15.3, 0.78], ["Mo", -2.1, 1, 5, 2.4, 2.43, 15.0, 0.71], ["P", -1.41, 1, 7, 2.33, 2.56, 15.0, -0.9], ["Mo", 2.08, 1, 6, 2.47, 2.48, 15.0, 0.87], ["P", -2.35, 1, 4, 2.47, 2.47, 15.5, -0.51], ["P", -1.43, 1, 6, 2.39, 2.43, 14.2, -0.85], ["Mo", 1.25, 1, 6, 2.43, 2.45, 14.5, 0.81], ["Mo", "bulk", null, 6, 2.45, 2.45, 14.4, 0.81], ["P", "bulk", null, 6, 2.45, 2.45, 14.4, -0.81]]}, "r²SCAN_other_forms": [{"repeat_in_coincidence_cells": 1, "boundary_energy_J_m2": 1.747, "excess_volume_A3_per_A2": 0.16}, {"repeat_in_coincidence_cells": 1, "boundary_energy_J_m2": 1.775, "excess_volume_A3_per_A2": 0.5}], "r²SCAN_structure": {"about": "The relaxed bicrystal, in Cartesian Å. One boundary lies at z = 13.38, and the other at about 0.", "cell": [[3.235, 0.0, 0.0], [0.0, 16.865, 0.0], [0.0, 0.0, 26.763]], "atoms": ["P 1.62 0.12 0.29", "Mo 0.00 6.98 0.30", "Mo 1.62 14.53 0.74", "P 0.00 9.15 0.95", "Mo 0.00 3.86 1.25", "P 1.62 5.70 1.57", "Mo 1.62 10.78 1.80", "P 0.00 12.92 1.83", "Mo 0.00 0.79 2.08", "P 1.62 2.58 2.60", "Mo 1.62 7.85 2.79", "P 0.00 9.66 3.30", "Mo 0.00 14.77 3.31", "P 1.62 16.55 3.59", "Mo 1.62 4.79 3.85", "P 0.00 6.61 4.20", "Mo 0.00 11.80 4.34", "P 1.62 13.61 4.70", "Mo 1.62 1.78 4.92", "P 0.00 3.58 5.25", "Mo 0.00 8.76 5.48", "P 1.62 10.63 5.75", "Mo 1.62 15.69 5.97", "P 0.00 0.60 6.36", "Mo 0.00 5.72 6.48", "P 1.62 7.52 6.82", "Mo 1.62 12.73 7.00", "P 0.00 14.56 7.41", "Mo 0.00 2.72 7.55", "P 1.62 4.51 7.91", "Mo 1.62 9.69 8.00", "P 0.00 11.55 8.35", "Mo 0.00 16.62 8.70", "P 1.62 1.54 9.00", "Mo 1.62 6.66 9.09", "P 0.00 8.49 9.33", "Mo 0.00 13.64 9.67", "Mo 1.62 3.63 10.22", "P 1.62 15.36 10.36", "P 0.00 5.38 10.43", "Mo 0.00 10.56 10.57", "P 1.62 12.36 11.04", "Mo 1.62 0.71 11.29", "Mo 0.00 7.60 11.58", "P 1.62 9.46 11.95", "P 0.00 2.34 11.98", "Mo 0.00 15.28 12.45", "Mo 0.00 4.55 12.72", "P 1.62 6.30 12.85", "P 1.62 13.44 12.87", "P 1.62 16.75 13.67", "Mo 0.00 9.88 13.68", "Mo 1.62 2.34 14.12", "P 0.00 7.72 14.34", "Mo 0.00 13.00 14.63", "P 1.62 11.17 14.95", "Mo 1.62 6.09 15.18", "P 0.00 3.95 15.21", "Mo 0.00 16.08 15.46", "P 1.62 14.29 15.98", "Mo 1.62 9.01 16.17", "P 0.00 7.21 16.68", "Mo 0.00 2.10 16.69", "P 1.62 0.31 16.97", "Mo 1.62 12.07 17.23", "P 0.00 10.25 17.58", "Mo 0.00 5.06 17.72", "P 1.62 3.26 18.08", "Mo 1.62 15.08 18.30", "P 0.00 13.28 18.63", "Mo 0.00 8.11 18.86", "P 1.62 6.24 19.13", "Mo 1.62 1.17 19.35", "P 0.00 16.27 19.75", "Mo 0.00 11.15 19.86", "P 1.62 9.34 20.20", "Mo 1.62 4.14 20.38", "P 0.00 2.31 20.79", "Mo 0.00 14.15 20.94", "P 1.62 12.36 21.29", "Mo 1.62 7.17 21.38", "P 0.00 5.32 21.73", "Mo 0.00 0.24 22.08", "P 1.62 15.33 22.39", "Mo 1.62 10.20 22.48", "P 0.00 8.37 22.71", "Mo 0.00 3.22 23.05", "Mo 1.62 13.23 23.60", "P 1.62 1.51 23.74", "P 0.00 11.48 23.81", "Mo 0.00 6.31 23.95", "P 1.62 4.50 24.42", "Mo 1.62 16.15 24.67", "Mo 0.00 9.27 24.96", "P 1.62 7.41 25.33", "P 0.00 14.52 25.36", "Mo 0.00 1.59 25.84", "Mo 0.00 12.32 26.10", "P 1.62 10.57 26.23", "P 1.62 3.42 26.25"]}, "notes_on_the_results": {"doubts": ["Few or none of the search's random starts led straight to this form, so a lower one may well exist.", "The grains are distorted even in their middles (an atom's neighbours lie up to 0.15 Å from their places), so the two boundaries interact. ", "Its other forms may differ from it only in their grains' thickness.", "In r²SCAN and RPBE the cleaved cell is spin-polarised."]}, "run_times": ["search for the boundary's low forms, on the learned potential NEP89 (in LAMMPS) and the learned potential PET-MAD, 4 runs: 1,154 to 1,547 s each on 16 vCPUs (AMD EPYC, Intel Xeon).", "r²SCAN relaxation of the bulk, in our DFT code (2 atoms): 25 s on 16 vCPUs (AMD EPYC).", "r²SCAN relaxation of one form of the boundary, with single points of it and of the perfect crystal, in our DFT code, 3 runs (100 to 104 atoms): 378 to 2,921 s each on 16 vCPUs (Intel Xeon).", "r²SCAN relaxation of one form of the boundary, with single points of it and of the perfect crystal, in our DFT code (204 atoms): 582 s on 32 vCPUs (Intel Xeon).", "r²SCAN single points of the bicrystal and the perfect crystal, in our DFT code, 3 runs (100 to 104 atoms): 62 to 84 s each on one H100.", "search for the weakest cut, on the learned potential PET-MAD (100 atoms): 91 s on 16 vCPUs (AMD EPYC).", "r²SCAN relaxation and single point of the cleaved cell, in our DFT code, 3 runs (54 to 100 atoms): 90 to 440 s each on one H100.", "PBEsol relaxation of the bulk, in our DFT code (2 atoms): 21 s on 16 vCPUs (AMD EPYC).", "PBEsol single points of the bicrystal and the perfect crystal, in our DFT code (100 atoms): 26 s on one H100.", "PBEsol single point of the cleaved cell, in our DFT code (100 atoms): 22 s on one H100.", "RPBE relaxation of the bulk, in our DFT code (2 atoms): 25 s on 16 vCPUs (AMD EPYC).", "RPBE single points of the bicrystal and the perfect crystal, in our DFT code (100 atoms): 29 s on one H100.", "RPBE single point of the cleaved cell, in our DFT code (100 atoms): 28 s on one H100.", "search for the perfect crystal's weakest flat cut, on the learned potential PET-MAD (54 atoms): 24 s on 8 vCPUs (Intel Xeon)."]}